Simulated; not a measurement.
{"series": "Substitutional Sc at the ⟨100⟩ edge dislocation in bcc elements", "what_changes": "the host", "about": "These values are gathered from the members' own records, and the series may have further members that aren't given here. A pair of members is compared in the methods that have both. The methods disagree on it if two put it in opposite orders, each by more than any stated margin, and it's otherwise too close to tell if one is within that margin. Signs are counted likewise. A percentage is null where the mean size is within the margin. Agreement between methods doesn't show that they're right.", "quantities": [{"quantity": "the binding energy at the best place found, in eV (positive for attraction)", "methods_and_checks": ["Plane-wave PAW DFT, on periodic arrays of dislocations 1 to 4 nm apart. PBEsol relaxed the structures, or RPBE those of Fe, Co and Ni, and the other methods are single points. This kind of calculation narrowly missed its check against measurements. r²SCAN gave 9 of 13 bindings within a factor of 1.5 (median error 18%), while H in Al, N in Fe, O in Ta and Ag in Al were 36 to 70% too weak. Differences between like cases had 13 of 16 signs right, but a median error of 53%, where 50% was allowed. That covers only the hosts Al, Fe, Ni, Cu, Ag, Ta and W."], "members": [{"member": "Mo", "PBEsol": 1.11, "r²SCAN": 1.21, "RPBE": 1.12}, {"member": "Ta", "PBEsol": 1.43, "r²SCAN": 1.47, "RPBE": 1.39}, {"member": "W", "PBEsol": 1.35, "r²SCAN": 1.49, "RPBE": 1.35}], "agreement": {"margin": 0.03, "all methods": {"on_each_member's_sign": {"agree": 3, "disagree": 0}, "on_each_pair's_order": {"agree": 2, "disagree": 0, "too_close_to_tell": 1}}, "r²SCAN against PBEsol": {"on_each_member's_sign": {"agree": 3, "disagree": 0}, "on_each_pair's_order": {"agree": 2, "disagree": 0, "too_close_to_tell": 1}, "mean_difference": 0.0933, "mean_absolute_difference_as_percent_of_the_mean_size": 7.2, "mean_absolute_difference_in_changes_between_members_as_percent_of_their_mean_size": 31.2}, "RPBE against PBEsol": {"on_each_member's_sign": {"agree": 3, "disagree": 0}, "on_each_pair's_order": {"agree": 3, "disagree": 0}, "mean_difference": -0.01, "mean_absolute_difference_as_percent_of_the_mean_size": 1.3, "mean_absolute_difference_in_changes_between_members_as_percent_of_their_mean_size": 15.6}}}]}